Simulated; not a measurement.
{"material": "R-3m PdCoO₂(0001) on P-3m1 CaCd₂P₂(0001)", "family": "metals on semiconductors and insulators", "design": {"substrate": "CaCd2P2", "film": "PdCoO2", "fit": 1}, "method": "One abrupt interface between two stoichiometric slabs in vacuum, at 0 K, with the film strained to the substrate. Indices are on the axes of each space group's standard setting. Each crystal was relaxed beforehand in r²SCAN+rVV10 in VASP. The learned potential PET-MAD ranked its faces and endings, and with D3 chose the arrangement, and but for magnetic metals and some other magnets set the film's thinning and inner displacements and each slab's far face, which DFT holds as they are. r²SCAN+rVV10 in our DFT code (PAW, 480 eV, dipole correction) relaxed up to 6 Å on each side of the interface, and the same atoms of each slab alone, for up to three pairs of endings. The values are those of the pair with the highest work of separation less the cost of its two cuts, which is the potential's less what the bare slabs gain in DFT. Band edges are those of the unstrained bulk crystals in HSE06, plus any spin–orbit shift from r²SCAN in VASP, lined up by the atoms' potentials in each slab's middle, and followed to the interface along any field there.", "check_against_measurements": {"summary": "The barriers were compared with published measurements on 249 pairs, whatever face was measured and with a pair's two barriers related by its measured gap, and were 0.45 eV off for electrons and 0.53 for holes (root mean square), with the largest misses on wide gaps. Their differences between two substrates under one metal beat predicting none, though for electrons only narrowly without the gaps of over 5 eV, but those between two metals on one substrate didn't: they were 0.44 eV off against 0.38, though 70% of those measured at 0.2 eV or more had the right sign. The works were compared with those of 62 pairs, mostly from liquid drops on ceramics or glass and then raised by 28% (the median by which the solid metals' calculated surface energies exceed their liquids' measured surface tensions), and were 0.76 J/m² too high on average, most of all on nitrides, SiC and diamond, and their differences were worse than predicting none (1.04 against 0.54 J/m²). The dipole is unchecked. Where two metals' barriers were calculated to differ by 0.65 eV or more, the measured difference was typically a third of that, so a ranking of metals is the calculation's, and may not hold in real contacts. The 25 electron barriers that were calculated at 0.6 eV or less, with 1.5 eV or more for holes, were 0.5 eV too low on average. About a fifth of the library was added after this comparison: most of its magnets, ordered alloys and semimetals, every crystal of over 24 atoms, and those with Pr, Nd or a noble gas. Eleven electron barriers with those metals, seven of them Cr's, were then 0.77 eV off, or 0.43 without Cr on BN, which was 2.2 eV too low. Three more were stopped unfinished.", "properties": {"electron barrier": {"bar": "missed, with an error in a change of substrate of 0.63 eV, against a bar of 0.40 and 1.31 for predicting no change", "least_change_taken_as_resolved": "0.65 eV"}, "hole barrier": {"bar": "missed, with an error in a change of substrate of 0.80 eV, against a bar of 0.40 and 1.71 for predicting no change", "least_change_taken_as_resolved": "0.8 eV"}}, "failed": {"a barrier's change between two metals on one substrate": "an error of 0.44 eV, against a bar of 0.40 and 0.38 for predicting no change", "work of separation": "an error in a change of 1.04 J/m², against a bar of 0.45 and 0.54 for predicting no change"}}, "known_limit": "Against measurements of liquid metals on crystals with a gap, this method's works of separation did worse than predicting no change. They are those of ideal, clean faces, and can be many times the measured ones, above all on diamond, SiC and nitrides.", "warnings": ["Nothing tests how far the two crystals would react in time, or whether this interface could be grown. Other faces, endings or oxygen contents can give very different values."], "caution": "Some of these results are doubtful; see the notes after them.", "substrate": {"formula": "CaCd2P2", "space_group": "P-3m1", "lattice_lengths_A": [4.277, 4.277, 7.011], "face": "(0001)", "cells_in_the_ending": 1, "outer_planes_before_relaxing": "Cd, P at 0.9 Å, Ca at 2.5 Å", "on_the_relaxed_bare_face": "each element's outermost atom lies at a depth of 0.0 Å for Cd, 0.6 Å for P and 2.3 Å for Ca", "hse06_gap_eV": 1.62, "r2scan_rvv10_gap_without_spin_orbit_coupling_eV": 1.33, "spin_orbit_coupling_included": true, "bare_ionisation_energy_eV": 4.37, "bare_electron_affinity_eV": 2.75}, "film": {"formula": "PdCoO2", "space_group": "R-3m", "lattice_lengths_A": [2.817, 2.817, 17.74], "face": "(0001)", "cells_in_the_ending": 1, "outer_planes_before_relaxing": "Pd, O at 2.0 Å, Co at 3.0 Å", "on_the_relaxed_bare_face": "each element's outermost atom lies at a depth of 0.0 Å for Pd, 2.1 Å for O and 3.0 Å for Co", "note": "The lattice lengths are the unstrained crystal's, and the bare levels the strained film's.", "bare_work_function_eV": 4.57}, "fit": "7 cells of PdCoO₂(0001) on 3 of CaCd₂P₂(0001), with [5-4-10] along [1-100], in 47.5 Å² and 116 atoms; the film is strained by −0.6% and −0.6% in the plane and +0.4% along its normal", "values": {"electron_barrier_eV": 0.32, "hole_barrier_eV": 1.3, "work_of_separation_J_per_m2": 2.58, "shortest_distance_across_A": 2.35, "interface_dipole_eV": 1.5}, "standard_errors": {}, "definitions": {"electron_barrier_eV": "The substrate's conduction edge less the Fermi level.", "hole_barrier_eV": "The Fermi level less the substrate's valence edge.", "work_of_separation_J_per_m2": "The energy to part the interface into two relaxed slabs, with the film still strained.", "shortest_distance_across_A": "The shortest distance between an atom of the substrate and one of the film.", "interface_dipole_eV": "How far joining raises the film's levels against the substrate's, from where a common vacuum level puts them."}, "search": ["the learned potential PET-MAD, with D3's dispersion, relaxed 32 placings of 2 pairs of endings, and has a work of separation of 2.56 J/m² for this one", "CaCd₂P₂ ends, before relaxing and in one cell of its face, in Cd, P at 0.9 Å, Ca at 2.5 Å", "PdCoO₂ ends, before relaxing and in one cell of its face, in Pd, O at 2.0 Å, Co at 3.0 Å"], "other_endings": ["in the same DFT with PdCoO₂ ending in O, Co at 1.0 Å, O at 1.9 Å, which ranks 0.96 J/m² behind: electron barrier 1.50 eV, hole barrier 0.11 eV, dipole +3.62 eV and work of separation 1.64 J/m², with a bare work function of 7.88 eV for PdCoO₂ and O–Cd nearest across (its joined cell's furthest atom, of P, moved 0.18 Å; less sure, for charge in r²SCAN's own bands)"], "bonding": "shortest distance across 2.35 Å (Pd–P, the film's atom first); contacts within 1.17 times their covalent radii and 0.7 Å of both atoms' shortest: Pd–P 14.7 per nm² at 2.35–2.42 Å, Pd–Cd 12.6 per nm² at 2.61–2.86 Å", "structure": {"cell_A": [[0.0, 7.409, 0.0], [-6.416, -3.704, 0.0], [0.0, 0.0, 50.4]], "symbols": "Cd P Ca P Cd Cd P Ca P Cd Cd P Ca P Cd Cd P Ca P Cd Cd P Ca P Cd Cd P Ca P Cd Cd P Ca P Cd Cd P Ca P Cd Cd P Ca P Cd Cd P Ca P Cd Cd P Ca P Cd Cd P Ca P Cd O Co O Pd O Co O Pd O Co O Pd O Co O Pd O Co O Pd O Co O Pd O Co O Pd O Co O Pd O Co O Pd O Co O Pd O Co O Pd O Co O Pd O Co O Pd O Co O Pd", "substrate_atoms": 60, "positions_from_the_learned_potential_A": [[-2.14, 1.24, 6.5], [-4.28, 2.47, 7.04], [-4.28, 0.0, 8.82], [-2.14, 1.24, 10.48], [-4.28, 2.47, 11.32], [-2.14, 1.23, 13.25], [-4.28, 2.47, 14.11], [-4.28, 0.0, 15.79], [-2.14, 1.23, 17.47], [-4.28, 2.47, 18.33], [-2.14, 1.23, 20.26], [-4.28, 2.47, 21.12], [-4.28, 0.0, 22.8], [-2.14, 1.23, 24.48], [-4.28, 2.47, 25.34], [-2.14, 1.23, 27.27], [-4.28, 2.47, 28.15], [-4.26, -0.01, 29.75], [-2.14, 1.23, 31.49], [-4.24, 2.46, 31.79], [-4.28, -2.47, 6.5], [-0.0, 2.47, 7.04], [-6.42, -3.7, 8.82], [-4.28, -2.47, 10.48], [-6.42, -1.23, 11.32], [-4.28, -2.47, 13.25], [-6.42, -1.23, 14.11], [0.0, 0.0, 15.79], [-4.28, -2.47, 17.47], [-6.42, -1.23, 18.33], [-4.28, -2.47, 20.26], [-6.42, -1.23, 21.12], [0.0, 0.0, 22.8], [-4.28, -2.47, 24.48], [-6.42, -1.23, 25.34], [-4.28, -2.47, 27.27], [-6.41, -1.23, 28.15], [-0.01, 0.02, 29.75], [-4.27, 4.93, 32.13], [-0.01, 2.42, 31.79], [-0.0, 4.94, 6.5], [-2.14, -1.23, 7.04], [-2.14, 3.71, 8.82], [-6.42, 1.24, 10.48], [-2.14, 6.17, 11.32], [-0.0, 4.94, 13.25], [-2.14, 6.17, 14.11], [-2.14, 3.7, 15.79], [-0.0, 4.94, 17.47], [-2.14, 6.17, 18.33], [-0.0, 4.94, 20.26], [-2.14, 6.17, 21.12], [-2.14, 3.7, 22.8], [-0.0, 4.94, 24.48], [-2.14, 6.17, 25.34], [-0.0, 4.94, 27.27], [-2.14, 6.17, 28.15], [-2.15, 3.69, 29.77], [-0.01, 4.93, 32.36], [-2.16, -1.2, 31.79], [-0.01, 4.92, 43.9], [-4.9, 1.75, 43.03], [-3.37, 2.27, 42.03], [-3.37, 2.27, 40.07], [-3.37, 2.27, 38.08], [-0.01, 4.92, 37.14], [-4.88, 1.74, 36.2], [-4.94, 1.67, 34.15], [-1.84, 2.8, 43.9], [-0.32, 3.33, 43.03], [-5.2, 0.16, 42.03], [-5.2, 0.15, 40.07], [-5.19, 0.15, 38.08], [-1.85, 2.79, 37.11], [-0.32, 3.32, 36.2], [-0.35, 3.42, 34.16], [-5.51, -1.43, 43.9], [-3.98, -0.9, 43.03], [-2.45, -0.37, 42.03], [-2.45, -0.38, 40.07], [-2.45, -0.38, 38.08], [-5.51, -1.44, 37.11], [-3.98, -0.89, 36.14], [-3.96, -0.96, 34.01], [-3.68, 0.69, 43.9], [-2.15, 1.22, 43.03], [-0.62, 1.74, 42.03], [-0.62, 1.74, 40.07], [-0.62, 1.74, 38.08], [-3.66, 0.68, 37.11], [-2.15, 1.21, 36.09], [-2.14, 1.22, 33.91], [-0.93, 0.16, 43.9], [-5.82, -3.02, 43.03], [-4.29, 4.92, 42.03], [-4.29, 4.92, 40.07], [-4.29, 4.92, 38.07], [-0.93, 0.17, 37.11], [-5.83, -3.02, 36.15], [-5.76, -2.97, 34.01], [-4.59, 3.33, 43.9], [-3.07, 3.86, 43.03], [-1.54, 4.39, 42.03], [-1.54, 4.39, 40.07], [-1.54, 4.38, 38.08], [-4.59, 3.33, 37.11], [-3.05, 3.85, 36.14], [-3.12, 3.88, 34.01], [-2.76, 5.45, 43.9], [-1.23, 5.98, 43.03], [-6.12, 2.8, 42.03], [-6.12, 2.8, 40.07], [-6.12, 2.81, 38.08], [-2.76, 5.45, 37.11], [-1.24, 5.99, 36.2], [-1.13, 5.98, 34.15]], "relaxed_positions_A": [[-2.14, 1.24, 6.5], [-4.28, 2.47, 7.04], [-4.28, 0.0, 8.82], [-2.14, 1.24, 10.48], [-4.28, 2.47, 11.32], [-2.14, 1.23, 13.25], [-4.28, 2.47, 14.11], [-4.28, 0.0, 15.79], [-2.14, 1.23, 17.47], [-4.28, 2.47, 18.33], [-2.14, 1.23, 20.26], [-4.28, 2.47, 21.12], [-4.28, 0.0, 22.8], [-2.14, 1.23, 24.48], [-4.28, 2.47, 25.34], [-2.14, 1.23, 27.27], [-4.29, 2.47, 28.14], [-4.24, -0.03, 29.79], [-2.14, 1.23, 31.59], [-4.27, 2.46, 31.78], [-4.28, -2.47, 6.5], [-0.0, 2.47, 7.04], [-6.42, -3.7, 8.82], [-4.28, -2.47, 10.48], [-6.42, -1.23, 11.32], [-4.28, -2.47, 13.25], [-6.42, -1.23, 14.11], [0.0, 0.0, 15.79], [-4.28, -2.47, 17.47], [-6.42, -1.23, 18.33], [-4.28, -2.47, 20.26], [-6.42, -1.23, 21.12], [0.0, 0.0, 22.8], [-4.28, -2.47, 24.48], [-6.42, -1.23, 25.34], [-4.28, -2.47, 27.27], [-6.41, -1.23, 28.14], [0.0, 0.04, 29.79], [-4.27, 4.93, 32.15], [0.01, 2.45, 31.78], [-0.0, 4.94, 6.5], [-2.14, -1.23, 7.04], [-2.14, 3.71, 8.82], [-6.42, 1.24, 10.48], [-2.14, 6.17, 11.32], [0.0, 4.94, 13.25], [-2.14, 6.17, 14.11], [-2.14, 3.7, 15.79], [0.0, 4.94, 17.47], [-2.14, 6.17, 18.33], [0.0, 4.94, 20.26], [-2.14, 6.17, 21.12], [-2.14, 3.7, 22.8], [0.0, 4.94, 24.48], [-2.14, 6.17, 25.34], [0.0, 4.94, 27.27], [-2.13, 6.17, 28.13], [-2.18, 3.68, 29.8], [-0.01, 4.93, 32.39], [-2.15, -1.23, 31.78], [-0.01, 4.93, 43.93], [-4.9, 1.75, 43.06], [-3.37, 2.28, 42.07], [-3.37, 2.28, 40.1], [-3.37, 2.28, 38.11], [-0.01, 4.92, 37.16], [-4.88, 1.75, 36.21], [-4.94, 1.65, 34.17], [-1.84, 2.81, 43.93], [-0.31, 3.34, 43.06], [-5.2, 0.16, 42.07], [-5.2, 0.16, 40.1], [-5.19, 0.15, 38.11], [-1.85, 2.8, 37.14], [-0.32, 3.32, 36.21], [-0.37, 3.42, 34.17], [-5.51, -1.42, 43.93], [-3.98, -0.89, 43.06], [-2.45, -0.37, 42.07], [-2.45, -0.37, 40.1], [-2.45, -0.37, 38.11], [-5.5, -1.43, 37.14], [-3.97, -0.88, 36.16], [-3.94, -0.96, 34.0], [-3.67, 0.69, 43.93], [-2.15, 1.22, 43.06], [-0.62, 1.75, 42.07], [-0.62, 1.75, 40.1], [-0.62, 1.75, 38.11], [-3.66, 0.69, 37.14], [-2.15, 1.22, 36.12], [-2.14, 1.22, 33.94], [-0.92, 0.16, 43.93], [-5.81, -3.01, 43.06], [-4.28, 4.93, 42.07], [-4.28, 4.92, 40.1], [-4.28, 4.92, 38.1], [-0.93, 0.17, 37.14], [-5.83, -3.02, 36.16], [-5.77, -2.95, 33.99], [-4.59, 3.34, 43.93], [-3.06, 3.87, 43.06], [-1.53, 4.4, 42.07], [-1.53, 4.39, 40.1], [-1.54, 4.39, 38.11], [-4.59, 3.34, 37.14], [-3.05, 3.85, 36.16], [-3.13, 3.87, 34.0], [-2.76, 5.46, 43.93], [-1.23, 5.99, 43.06], [-6.12, 2.81, 42.07], [-6.12, 2.81, 40.1], [-6.12, 2.82, 38.11], [-2.76, 5.45, 37.14], [-1.24, 6.0, 36.21], [-1.12, 5.99, 34.17]], "largest_force_eV_per_A": 0.035}, "notes_on_the_results": {"warnings": ["The crystals have begun to react or mix, and the values include that. These atoms have lost at least half of their shortest bonds to their own crystal, and are bonded to the other: 1 P of CaCd₂P₂ (from Ca to Pd)."]}, "run_times": ["structure search with the learned potential PET-MAD and D3 (116 atoms): 261 s on 16 vCPUs (AMD EPYC).", "r²SCAN+rVV10 potentials and edges of a bulk crystal in our DFT code (5 atoms): 6 s on 16 vCPUs (AMD EPYC).", "HSE06 band edges of a bulk crystal in our DFT code (5 atoms): 10 s on 16 vCPUs (AMD EPYC).", "r²SCAN+rVV10 relaxation of a slab in our DFT code, 5 runs (56 to 116 atoms): 107 to 955 s each on 16 vCPUs (AMD EPYC, Intel Xeon).", "r²SCAN+rVV10 single point of a slab in our DFT code, 5 runs (56 to 116 atoms): 74 to 755 s each on 16 vCPUs (AMD EPYC, Intel Xeon)."]}